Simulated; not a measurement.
{"material": "R-3 NiTiO₃(0001) on F-43m ZnTe(111)B", "family": "junctions of semiconductors and insulators", "design": {"substrate": "ZnTe", "film": "NiTiO3", "fit": 1}, "method": "One abrupt interface between two stoichiometric slabs in vacuum, at 0 K, with the film strained to the substrate. Indices are on the axes of each space group's standard setting. Each crystal was relaxed beforehand in r²SCAN+rVV10 in VASP. The learned potential PET-MAD ranked its faces and endings, and with D3 chose the arrangement, and but for magnetic metals and some other magnets set the film's thinning and inner displacements and each slab's far face, which DFT holds as they are. r²SCAN+rVV10 in our DFT code (PAW, 480 eV, dipole correction) relaxed up to 6 Å on each side of the interface, and the same atoms of each slab alone, for up to three pairs of endings. The values are those of the pair with the highest work of separation less the cost of its two cuts, which is the potential's less what the bare slabs gain in DFT. Band edges are those of the unstrained bulk crystals in HSE06, plus any spin–orbit shift from r²SCAN in VASP, lined up by the atoms' potentials in each slab's middle, and followed to the interface along any field there.", "check_against_measurements": {"summary": "The valence offsets were compared with published measurements on 103 pairs, whatever face was measured, and the conduction offsets on 40, many of them derived from measured gaps. They were 0.91 and 0.93 eV off (root mean square). Half of the valence offsets were within 0.38 eV, but 19 missed by over 1 eV, and the worst by 3.9 eV. Sorted afterwards, those with a face that is said to be made neutral by a partly filled plane, or with a warning of a field, did no better than predicting no change, and those with a gap of over 6 eV were about 1.2 eV off. The work and the dipole are unchecked. About a fifth of the library was added after this comparison: most of its magnets, ordered alloys and semimetals, every crystal of over 24 atoms, and those with Pr, Nd or a noble gas.", "properties": {"valence offset": {"bar": "missed, with a mean error in a change of 0.92 eV, against a bar of 0.35 and 1.76 for predicting no change", "least_change_taken_as_resolved": "0.95 eV"}, "conduction offset": {"bar": "missed, with a mean error in a change of 0.70 eV, against a bar of 0.35 and 1.42 for predicting no change", "least_change_taken_as_resolved": "0.95 eV"}}}, "known_limit": "Our DFT code often warns that a k-mesh, which is shifted off Γ, lacks the crystal's symmetry. For 107 bulk crystals with that warning, the HSE06 gaps were within 0.1 eV of VASP's. Its effect on the slabs is untested.", "warnings": ["HSE06 can miss a magnet's gap by over 1 eV. It makes those of iron(III)'s and chromium(III)'s oxides too wide, and those of manganese(II)'s compounds too narrow.", "Nothing tests how far the two crystals would react in time, or whether this interface could be grown. Other faces, endings or oxygen contents can give very different values."], "caution": "Some of these results are doubtful; see the notes after them.", "substrate": {"formula": "ZnTe", "space_group": "F-43m", "lattice_lengths_A": [6.085, 6.085, 6.085], "face": "(111)B", "cells_in_the_ending": 4, "outer_planes_before_relaxing": "Zn, Te₄ at 2.6 Å", "on_the_relaxed_bare_face": "each element's outermost atom lies at a depth of 0.0 Å for Te and 0.7 Å for Zn", "hse06_gap_eV": 2.03, "r2scan_rvv10_gap_without_spin_orbit_coupling_eV": 1.83, "spin_orbit_coupling_included": true, "bare_ionisation_energy_eV": 5.72, "bare_electron_affinity_eV": 3.69}, "film": {"formula": "NiTiO3", "space_group": "R-3", "lattice_lengths_A": [5.018, 5.018, 13.658], "face": "(0001)", "cells_in_the_ending": 1, "outer_planes_before_relaxing": "Ni, O₃ at 0.9 Å, Ti at 1.7 Å, Ti at 2.4 Å", "on_the_relaxed_bare_face": "each element's outermost atom lies at a depth of 0.0 Å for Ni, 0.5 Å for O and 1.3 Å for Ti", "note": "The lattice lengths are the unstrained crystal's, and the bare levels the strained film's.", "hse06_gap_eV": 4.17, "r2scan_rvv10_gap_without_spin_orbit_coupling_eV": 2.34, "spin_orbit_coupling_included": false, "bare_ionisation_energy_eV": 6.43, "bare_electron_affinity_eV": 2.27}, "fit": "3 cells of NiTiO₃(0001) on 4 of ZnTe(111)B, with [01-10] along [10-1], in 64.1 Å² and 176 atoms; the film is strained by −1.0% and −1.0% in the plane and +1.0% along its normal", "values": {"valence_offset_eV": -1.83, "conduction_offset_eV": 0.3, "work_of_separation_J_per_m2": 1.09, "shortest_distance_across_A": 1.99, "interface_dipole_eV": -1.12, "alignment": "straddling (type I), with the lower conduction edge in ZnTe and the higher valence edge in ZnTe"}, "standard_errors": {}, "definitions": {"valence_offset_eV": "The film's valence edge less the substrate's.", "conduction_offset_eV": "The film's conduction edge less the substrate's.", "work_of_separation_J_per_m2": "The energy to part the interface into two relaxed slabs, with the film still strained.", "shortest_distance_across_A": "The shortest distance between an atom of the substrate and one of the film.", "interface_dipole_eV": "How far joining raises the film's levels against the substrate's, from where a common vacuum level puts them."}, "search": ["the learned potential PET-MAD, with D3's dispersion, relaxed 32 placings of 2 pairs of endings, and has a work of separation of 1.16 J/m² for this one", "ZnTe(111)B is made neutral by a partly filled outer plane, and ends, before relaxing and in 4 cells of its face, in Zn, Te₄ at 2.6 Å", "NiTiO₃ ends, before relaxing and in one cell of its face, in Ni, O₃ at 0.9 Å, Ti at 1.7 Å, Ti at 2.4 Å", "the potential has no spin, and was given Mg in place of Ni"], "other_endings": ["in the same DFT with ZnTe ending in Te₃, Zn₄ at 0.9 Å, which ranks 0.99 J/m² behind: valence offset −0.01 eV, conduction offset +2.13 eV, dipole +0.61 eV and work of separation 0.37 J/m², with a bare ionisation energy of 5.81 eV for ZnTe and Ni–Te nearest across (its joined cell's furthest atom, of Zn, moved 0.59 Å; less sure, for a field in a slab, next to no gap in the joined cell and states deep in a bare slab's gap)"], "bonding": "shortest distance across 1.99 Å (O–Zn, the film's atom first); contacts within 1.17 times their covalent radii and 0.7 Å of both atoms' shortest: O–Zn 4.7 per nm² at 1.99 Å, Ni–Te 4.7 per nm² at 2.73–2.75 Å", "magnetism": ["bulk NiTiO₃ is antiferromagnetic, with 1.6 µB on Ni, which came lowest from 8 collinear starts in VASP's r²SCAN before it was relaxed, by 3 meV for each magnetic atom; longer and non-collinear orders weren't tried, and the real crystal's may differ", "in our DFT code's spheres, which differ from VASP's, its magnetic atoms nearest the interface have 1.5 µB on Ni, against 1.5 µB on Ni at the bare face; inside the slab they have 1.6 µB on Ni", "NiTiO₃'s cells are counted as magnetic ones, and its slab's moments needn't cancel", "with spins started as in the bulk, the joined cell has 0.0 µB, and its parts 0.0"], "moments_of_the_structures_atoms_bohr_magnetons": [0.0, 0.0, 0.0, 0.0, 0.0, 0.0, 0.0, 0.0, 0.0, 0.0, 0.0, 0.0, 0.0, 0.0, 0.0, 0.0, 0.0, 0.0, 0.0, 0.0, 0.0, 0.0, 0.0, 0.0, 0.0, 0.0, 0.0, 0.0, 0.0, 0.0, 0.0, 0.0, 0.0, 0.0, 0.0, 0.0, 0.0, 0.0, 0.0, 0.0, 0.0, 0.0, -0.0, 0.0, 0.0, 0.0, 0.0, 0.0, 0.0, 0.0, 0.0, 0.02, 0.01, 0.0, 0.01, 0.01, 1.54, 0.08, 0.08, 0.08, 0.01, -0.04, -0.07, -0.07, -0.07, -1.62, -1.64, -0.07, -0.07, -0.07, -0.04, 0.04, 0.07, 0.07, 0.07, 1.62, 1.62, 0.07, 0.07, 0.07, 0.04, -0.04, -0.07, -0.07, -0.07, -1.63, -1.61, -0.07, -0.07, -0.07, -0.04, 0.01, 0.06, 0.06, 0.06, 1.52, 1.54, 0.08, 0.08, 0.08, 0.01, -0.04, -0.07, -0.07, -0.07, -1.62, -1.64, -0.07, -0.07, -0.07, -0.04, 0.04, 0.07, 0.07, 0.07, 1.62, 1.62, 0.07, 0.07, 0.07, 0.04, -0.04, -0.07, -0.07, -0.07, -1.63, -1.61, -0.07, -0.07, -0.07, -0.04, 0.01, 0.06, 0.06, 0.06, 1.52, 1.54, 0.08, 0.08, 0.08, 0.01, -0.04, -0.07, -0.07, -0.07, -1.62, -1.64, -0.07, -0.07, -0.07, -0.04, 0.04, 0.07, 0.07, 0.07, 1.62, 1.62, 0.07, 0.07, 0.07, 0.04, -0.04, -0.07, -0.07, -0.07, -1.63, -1.61, -0.07, -0.07, -0.07, -0.06, 0.01, 0.05, 0.05, 0.05, 1.52], "structure": {"cell_A": [[8.606, 0.0, 0.0], [-4.303, 7.453, 0.0], [0.0, 0.0, 56.0]], "symbols": "Zn Zn Zn Te Te Te Te Zn Zn Zn Zn Te Te Te Te Zn Zn Zn Zn Te Te Te Te Zn Zn Zn Zn Te Te Te Te Zn Zn Zn Zn Te Te Te Te Zn Zn Zn Zn Te Te Te Te Zn Zn Zn Zn Te Te Te Te Zn Ni O O O Ti Ti O O O Ni Ni O O O Ti Ti O O O Ni Ni O O O Ti Ti O O O Ni Ni O O O Ti Ti O O O Ni Ni O O O Ti Ti O O O Ni Ni O O O Ti Ti O O O Ni Ni O O O Ti Ti O O O Ni Ni O O O Ti Ti O O O Ni Ni O O O Ti Ti O O O Ni Ni O O O Ti Ti O O O Ni Ni O O O Ti Ti O O O Ni Ni O O O Ti Ti O O O Ni", "substrate_atoms": 56, "positions_from_the_learned_potential_A": [[2.31, 6.12, 7.4], [4.3, 2.67, 7.4], [-2.31, 6.13, 7.4], [-1.95, 3.61, 7.43], [-0.0, 0.24, 7.44], [1.94, 3.61, 7.43], [4.31, 0.0, 7.49], [0.0, 0.01, 10.08], [-2.14, 3.73, 10.08], [4.3, 0.0, 10.16], [2.14, 3.73, 10.08], [0.0, 4.97, 11.01], [2.15, 1.25, 11.01], [4.3, 4.97, 10.97], [6.46, 1.25, 11.0], [2.15, 1.24, 13.63], [-0.0, 4.97, 13.63], [6.45, 1.24, 13.63], [4.3, 4.97, 13.63], [2.15, 6.21, 14.51], [4.3, 2.48, 14.51], [-2.15, 6.21, 14.51], [0.0, 2.48, 14.51], [4.3, 2.48, 17.14], [2.15, 6.21, 17.14], [0.0, 2.48, 17.14], [-2.15, 6.21, 17.14], [-0.0, 0.0, 18.02], [-2.15, 3.73, 18.02], [4.3, 0.0, 18.02], [2.15, 3.73, 18.02], [-2.15, 3.73, 20.66], [-0.0, 0.0, 20.66], [2.15, 3.73, 20.66], [4.3, 0.0, 20.66], [2.15, 1.24, 21.53], [-0.0, 4.97, 21.53], [6.45, 1.24, 21.53], [4.3, 4.97, 21.53], [-0.0, 4.97, 24.17], [2.15, 1.24, 24.17], [4.3, 4.97, 24.17], [6.45, 1.24, 24.17], [4.3, 2.47, 25.04], [2.16, 6.22, 25.04], [-0.02, 2.49, 25.03], [-2.15, 6.21, 25.04], [2.2, 6.34, 27.67], [4.38, 2.36, 27.67], [-2.15, 6.2, 27.67], [-0.15, 2.47, 27.67], [6.35, 3.75, 28.64], [0.07, 0.06, 28.64], [2.14, 3.72, 28.28], [0.01, 7.35, 28.65], [2.13, 3.68, 30.74], [5.0, 3.68, 48.6], [2.31, 7.03, 48.19], [4.94, 1.84, 48.19], [-0.87, 2.16, 48.19], [6.43, 1.19, 47.34], [3.56, 1.19, 46.84], [7.73, 0.36, 45.96], [5.06, 0.49, 45.96], [6.5, 2.74, 45.96], [5.0, 3.68, 45.01], [6.43, 1.19, 44.47], [3.75, 4.53, 43.54], [-2.25, 4.33, 43.54], [4.89, 2.17, 43.54], [-0.74, 3.68, 42.69], [5.0, 3.68, 42.12], [4.81, 5.31, 41.27], [6.51, 3.02, 41.27], [3.67, 2.7, 41.27], [6.43, 1.19, 40.35], [3.56, 1.19, 39.86], [5.18, 2.04, 38.94], [-0.82, 1.85, 38.94], [2.02, 7.14, 38.94], [5.0, 3.68, 38.09], [6.43, 1.19, 37.52], [6.25, 2.83, 36.67], [3.64, 3.02, 36.67], [5.11, 5.18, 36.67], [-0.74, 3.67, 35.77], [5.02, 3.69, 35.2], [2.27, 6.98, 34.28], [4.92, 1.91, 34.28], [-0.8, 2.15, 34.27], [6.43, 1.19, 33.43], [3.58, 1.21, 32.87], [7.67, 0.32, 32.1], [5.06, 0.55, 32.1], [6.56, 2.71, 32.09], [5.17, 3.71, 31.28], [0.69, 1.19, 48.6], [-1.99, 4.55, 48.19], [-3.66, 6.81, 48.19], [-0.87, 7.13, 48.19], [-2.17, 6.16, 47.34], [3.56, 6.16, 46.84], [-0.88, 5.33, 45.96], [5.06, 5.46, 45.96], [2.2, 0.25, 45.96], [0.69, 1.19, 45.01], [-2.18, 6.16, 44.47], [-0.55, 2.04, 43.54], [2.05, 1.85, 43.54], [-3.72, 7.14, 43.54], [3.56, 1.19, 42.69], [0.69, 1.19, 42.12], [0.51, 2.83, 41.27], [2.2, 0.54, 41.27], [7.98, 0.22, 41.27], [-2.18, 6.16, 40.35], [3.56, 6.16, 39.86], [-3.42, 7.01, 38.94], [-0.82, 6.82, 38.94], [-2.29, 4.66, 38.94], [0.69, 1.19, 38.09], [-2.17, 6.16, 37.52], [1.94, 0.35, 36.67], [7.94, 0.54, 36.67], [0.8, 2.7, 36.67], [3.57, 1.2, 35.77], [0.69, 1.17, 35.2], [-2.0, 4.52, 34.23], [-3.68, 6.83, 34.23], [-0.84, 7.13, 34.23], [-2.17, 6.16, 33.32], [3.56, 6.16, 32.87], [-0.87, 5.27, 32.01], [5.01, 5.49, 32.01], [2.26, 0.28, 32.01], [0.63, 1.03, 31.29], [0.69, 6.16, 48.6], [2.31, 2.07, 48.19], [0.64, 4.33, 48.19], [3.43, 4.64, 48.19], [2.13, 3.68, 47.34], [-0.74, 3.68, 46.84], [3.43, 2.85, 45.96], [0.76, 2.97, 45.96], [2.2, 5.22, 45.96], [0.69, 6.16, 45.01], [2.13, 3.68, 44.47], [-0.55, 7.01, 43.54], [2.05, 6.82, 43.54], [0.58, 4.66, 43.54], [3.56, 6.16, 42.69], [0.69, 6.16, 42.12], [4.81, 0.35, 41.27], [2.2, 5.51, 41.27], [-0.63, 5.18, 41.27], [2.13, 3.68, 40.35], [-0.74, 3.68, 39.86], [0.88, 4.53, 38.94], [3.49, 4.33, 38.94], [2.02, 2.17, 38.94], [0.69, 6.16, 38.09], [2.13, 3.68, 37.52], [1.94, 5.31, 36.67], [-0.67, 5.51, 36.67], [5.11, 0.22, 36.67], [3.55, 6.17, 35.77], [0.67, 6.18, 35.2], [2.28, 2.04, 34.27], [0.64, 4.37, 34.28], [3.48, 4.62, 34.27], [2.13, 3.68, 33.49], [-0.74, 3.66, 32.87], [3.48, 2.9, 31.96], [0.79, 2.9, 31.96], [2.13, 5.23, 31.97], [0.59, 6.3, 31.29]], "relaxed_positions_A": [[2.31, 6.12, 7.4], [4.3, 2.67, 7.4], [-2.31, 6.13, 7.4], [-1.95, 3.61, 7.43], [-0.0, 0.24, 7.44], [1.94, 3.61, 7.43], [4.31, 0.0, 7.49], [0.0, 0.01, 10.08], [-2.14, 3.73, 10.08], [4.3, 0.0, 10.16], [2.14, 3.73, 10.08], [0.0, 4.97, 11.01], [2.15, 1.25, 11.01], [4.3, 4.97, 10.97], [6.46, 1.25, 11.0], [2.15, 1.24, 13.63], [0.0, 4.97, 13.63], [6.45, 1.24, 13.63], [4.3, 4.97, 13.63], [2.15, 6.21, 14.51], [4.3, 2.48, 14.51], [-2.15, 6.21, 14.51], [0.0, 2.48, 14.51], [4.3, 2.48, 17.14], [2.15, 6.21, 17.14], [0.0, 2.48, 17.14], [-2.15, 6.21, 17.14], [0.0, 0.0, 18.02], [-2.15, 3.73, 18.02], [4.3, 0.0, 18.02], [2.15, 3.73, 18.02], [-2.15, 3.73, 20.66], [0.0, 0.0, 20.66], [2.15, 3.73, 20.66], [4.3, 0.0, 20.66], [2.15, 1.24, 21.53], [0.0, 4.97, 21.53], [6.45, 1.24, 21.53], [4.3, 4.97, 21.53], [0.0, 4.97, 24.17], [2.15, 1.24, 24.17], [4.3, 4.97, 24.17], [6.45, 1.24, 24.17], [4.31, 2.46, 25.07], [2.17, 6.23, 25.07], [-0.02, 2.49, 25.07], [-2.15, 6.21, 25.08], [2.19, 6.35, 27.72], [4.39, 2.35, 27.72], [-2.16, 6.2, 27.73], [-0.16, 2.45, 27.72], [6.35, 3.75, 28.75], [0.07, 0.05, 28.75], [2.14, 3.72, 28.28], [0.0, 7.34, 28.75], [2.13, 3.68, 30.74], [5.0, 3.68, 48.52], [2.31, 7.04, 48.11], [4.95, 1.84, 48.11], [-0.87, 2.16, 48.11], [6.43, 1.2, 47.26], [3.57, 1.2, 46.76], [7.73, 0.36, 45.88], [5.06, 0.49, 45.88], [6.51, 2.74, 45.88], [5.0, 3.68, 44.93], [6.43, 1.19, 44.38], [3.75, 4.53, 43.46], [-2.25, 4.34, 43.46], [4.89, 2.17, 43.46], [-0.74, 3.68, 42.61], [5.0, 3.68, 42.03], [4.81, 5.32, 41.19], [6.51, 3.02, 41.19], [3.68, 2.7, 41.19], [6.43, 1.2, 40.27], [3.56, 1.2, 39.78], [5.19, 2.04, 38.86], [-0.81, 1.85, 38.86], [2.02, 7.14, 38.86], [5.0, 3.68, 38.01], [6.43, 1.2, 37.44], [6.25, 2.83, 36.59], [3.64, 3.02, 36.59], [5.11, 5.19, 36.59], [-0.74, 3.68, 35.65], [5.02, 3.68, 35.19], [2.26, 6.97, 34.24], [4.91, 1.92, 34.24], [-0.78, 2.15, 34.24], [6.43, 1.19, 33.38], [3.57, 1.19, 32.84], [7.72, 0.35, 32.07], [5.06, 0.5, 32.07], [6.52, 2.73, 32.07], [5.14, 3.68, 31.21], [0.7, 1.2, 48.52], [-1.99, 4.55, 48.11], [-3.66, 6.81, 48.11], [-0.87, 7.13, 48.11], [-2.17, 6.16, 47.26], [3.57, 6.16, 46.76], [-0.87, 5.33, 45.88], [5.06, 5.46, 45.88], [2.2, 0.25, 45.88], [0.7, 1.2, 44.93], [-2.17, 6.16, 44.38], [-0.55, 2.04, 43.46], [2.05, 1.85, 43.46], [-3.72, 7.14, 43.46], [3.57, 1.2, 42.61], [0.7, 1.2, 42.03], [0.51, 2.83, 41.19], [2.21, 0.54, 41.19], [7.98, 0.22, 41.19], [-2.17, 6.16, 40.27], [3.56, 6.16, 39.78], [-3.42, 7.01, 38.86], [-0.81, 6.82, 38.86], [-2.28, 4.66, 38.86], [0.7, 1.2, 38.01], [-2.17, 6.16, 37.44], [1.94, 0.35, 36.59], [7.94, 0.54, 36.59], [0.81, 2.7, 36.59], [3.57, 1.19, 35.65], [0.69, 1.18, 35.19], [-2.02, 4.51, 34.2], [-3.68, 6.86, 34.2], [-0.82, 7.12, 34.2], [-2.17, 6.17, 33.29], [3.57, 6.17, 32.84], [-0.81, 5.32, 32.01], [5.02, 5.41, 32.01], [2.18, 0.31, 32.01], [0.63, 1.08, 31.21], [0.7, 6.16, 48.52], [2.31, 2.07, 48.11], [0.64, 4.33, 48.11], [3.44, 4.64, 48.11], [2.13, 3.68, 47.26], [-0.74, 3.68, 46.76], [3.43, 2.85, 45.88], [0.76, 2.97, 45.88], [2.2, 5.22, 45.88], [0.7, 6.16, 44.93], [2.13, 3.68, 44.38], [-0.55, 7.01, 43.46], [2.05, 6.82, 43.46], [0.59, 4.66, 43.46], [3.57, 6.16, 42.61], [0.7, 6.16, 42.03], [4.81, 0.35, 41.19], [2.21, 5.51, 41.19], [-0.63, 5.19, 41.19], [2.13, 3.68, 40.27], [-0.74, 3.68, 39.78], [0.88, 4.53, 38.86], [3.49, 4.34, 38.86], [2.02, 2.17, 38.86], [0.7, 6.16, 38.01], [2.13, 3.68, 37.44], [1.94, 5.32, 36.59], [-0.66, 5.51, 36.59], [5.11, 0.22, 36.59], [3.57, 6.17, 35.65], [0.68, 6.18, 35.19], [2.27, 2.02, 34.26], [0.62, 4.39, 34.26], [3.5, 4.63, 34.26], [2.13, 3.68, 33.5], [-0.75, 3.68, 32.84], [3.49, 2.92, 31.98], [0.79, 2.89, 31.98], [2.11, 5.24, 31.99], [0.63, 6.29, 31.21]], "largest_force_eV_per_A": 0.073}, "notes_on_the_results": {"warnings": ["ZnTe's bare levels, and so the dipole, are those of its partly filled plane, and may be far from a real surface's. So may the line-up, where the crystals hardly bond.", "Alone, the slab of ZnTe has rearranged, moving an atom of Zn by 3.9 Å. Its bare levels are that slab's, and the work is measured against it."]}, "run_times": ["structure search with the learned potential PET-MAD and D3 (176 atoms): 353 s on 16 vCPUs (AMD EPYC).", "r²SCAN+rVV10 potentials and edges of a bulk crystal in our DFT code, 2 runs (2 to 20 atoms): 4 to 50 s each on 16 vCPUs (AMD EPYC, Intel Xeon).", "HSE06 band edges of a bulk crystal in our DFT code (2 atoms): 26 s on 16 vCPUs (Intel Xeon).", "HSE06 band edges of a bulk crystal in our DFT code (20 atoms): 26 s on 60 vCPUs (Intel Xeon).", "r²SCAN+rVV10 relaxation of a slab in our DFT code, 5 runs (56 to 176 atoms): 50 to 2,189 s each on 16 vCPUs (AMD EPYC, Intel Xeon).", "r²SCAN+rVV10 single point of a slab in our DFT code, 2 runs (176 atoms): 813 to 1,057 s each on 60 vCPUs (Intel Xeon).", "r²SCAN+rVV10 single point of a slab in our DFT code, 3 runs (56 to 120 atoms): 55 to 340 s each on 16 vCPUs (AMD EPYC, Intel Xeon)."]}